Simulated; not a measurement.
{"material": "P2₁/c MoO₂(10-1) on F-43m AlSb(110)", "family": "metals on semiconductors and insulators", "design": {"substrate": "AlSb", "film": "MoO2", "fit": 1}, "method": "One abrupt interface between two stoichiometric slabs in vacuum, at 0 K, with the film strained to the substrate. Indices are on the axes of each space group's standard setting. Each crystal was relaxed beforehand in r²SCAN+rVV10 in VASP. The learned potential PET-MAD ranked its faces and endings, and with D3 chose the arrangement, and but for magnetic metals and some other magnets set the film's thinning and inner displacements and each slab's far face, which DFT holds as they are. r²SCAN+rVV10 in our DFT code (PAW, 480 eV, dipole correction) relaxed up to 6 Å on each side of the interface, and the same atoms of each slab alone, for up to three pairs of endings. The values are those of the pair with the highest work of separation less the cost of its two cuts, which is the potential's less what the bare slabs gain in DFT. Band edges are those of the unstrained bulk crystals in HSE06, plus any spin–orbit shift from r²SCAN in VASP, lined up by the atoms' potentials in each slab's middle, and followed to the interface along any field there.", "check_against_measurements": {"summary": "The barriers were compared with published measurements on 249 pairs, whatever face was measured and with a pair's two barriers related by its measured gap, and were 0.45 eV off for electrons and 0.53 for holes (root mean square), with the largest misses on wide gaps. Their differences between two substrates under one metal beat predicting none, though for electrons only narrowly without the gaps of over 5 eV, but those between two metals on one substrate didn't: they were 0.44 eV off against 0.38, though 70% of those measured at 0.2 eV or more had the right sign. The works were compared with those of 62 pairs, mostly from liquid drops on ceramics or glass and then raised by 28% (the median by which the solid metals' calculated surface energies exceed their liquids' measured surface tensions), and were 0.76 J/m² too high on average, most of all on nitrides, SiC and diamond, and their differences were worse than predicting none (1.04 against 0.54 J/m²). The dipole is unchecked. Where two metals' barriers were calculated to differ by 0.65 eV or more, the measured difference was typically a third of that, so a ranking of metals is the calculation's, and may not hold in real contacts. The 25 electron barriers that were calculated at 0.6 eV or less, with 1.5 eV or more for holes, were 0.5 eV too low on average. About a fifth of the library was added after this comparison: most of its magnets, ordered alloys and semimetals, every crystal of over 24 atoms, and those with Pr, Nd or a noble gas. Eleven electron barriers with those metals, seven of them Cr's, were then 0.77 eV off, or 0.43 without Cr on BN, which was 2.2 eV too low. Three more were stopped unfinished.", "properties": {"electron barrier": {"bar": "missed, with an error in a change of substrate of 0.63 eV, against a bar of 0.40 and 1.31 for predicting no change", "least_change_taken_as_resolved": "0.65 eV"}, "hole barrier": {"bar": "missed, with an error in a change of substrate of 0.80 eV, against a bar of 0.40 and 1.71 for predicting no change", "least_change_taken_as_resolved": "0.8 eV"}}, "failed": {"a barrier's change between two metals on one substrate": "an error of 0.44 eV, against a bar of 0.40 and 0.38 for predicting no change", "work of separation": "an error in a change of 1.04 J/m², against a bar of 0.45 and 0.54 for predicting no change"}}, "known_limit": "Against measurements of liquid metals on crystals with a gap, this method's works of separation did worse than predicting no change. They are those of ideal, clean faces, and can be many times the measured ones, above all on diamond, SiC and nitrides. Our DFT code often warns that a k-mesh, which is shifted off Γ, lacks the crystal's symmetry. For 107 bulk crystals with that warning, the HSE06 gaps were within 0.1 eV of VASP's. Its effect on the slabs is untested.", "warnings": ["MoO₂ is taken to have no magnetic order, and so has no spin here, whether or not r²SCAN would give it a moment.", "Nothing tests how far the two crystals would react in time, or whether this interface could be grown. Other faces, endings or oxygen contents can give very different values."], "caution": "Some of these results are doubtful; see the notes after them.", "substrate": {"formula": "AlSb", "space_group": "F-43m", "lattice_lengths_A": [6.165, 6.165, 6.165], "face": "(110)", "cells_in_the_ending": 1, "outer_planes_before_relaxing": "AlSb, AlSb at 2.2 Å", "on_the_relaxed_bare_face": "each element's outermost atom lies at a depth of 0.0 Å for Sb and 0.8 Å for Al", "hse06_gap_eV": 1.55, "r2scan_rvv10_gap_without_spin_orbit_coupling_eV": 1.45, "spin_orbit_coupling_included": true, "bare_ionisation_energy_eV": 5.07, "bare_electron_affinity_eV": 3.52}, "film": {"formula": "MoO2", "space_group": "P2_1/c", "lattice_lengths_A": [5.534, 4.865, 5.636], "face": "(10-1)", "cells_in_the_ending": 1, "outer_planes_before_relaxing": "O₂, Mo₂ at 1.1 Å, O₂ at 2.2 Å, O₂ at 2.5 Å (the cut goes through a plane of O₃, and leaves it partly filled, with O₂)", "on_the_relaxed_bare_face": "each element's outermost atom lies at a depth of 0.0 Å for O and 1.2 Å for Mo", "note": "The lattice lengths are the unstrained crystal's, and the bare levels the strained film's.", "bare_work_function_eV": 4.78}, "fit": "4 cells of MoO₂(10-1) on 4 of AlSb(110), with [111] along [1-1-2], in 107.5 Å² and 208 atoms; the film is strained by +2.6% and −3.3% in the plane and +0.8% along its normal", "values": {"electron_barrier_eV": 0.96, "hole_barrier_eV": 0.6, "work_of_separation_J_per_m2": 1.27, "shortest_distance_across_A": 1.73, "interface_dipole_eV": 0.31}, "standard_errors": {}, "definitions": {"electron_barrier_eV": "The substrate's conduction edge less the Fermi level.", "hole_barrier_eV": "The Fermi level less the substrate's valence edge.", "work_of_separation_J_per_m2": "The energy to part the interface into two relaxed slabs, with the film still strained.", "shortest_distance_across_A": "The shortest distance between an atom of the substrate and one of the film.", "interface_dipole_eV": "How far joining raises the film's levels against the substrate's, from where a common vacuum level puts them."}, "search": ["the learned potential PET-MAD, with D3's dispersion, relaxed 32 placings, and has a work of separation of 1.01 J/m² for this one", "AlSb ends, before relaxing and in one cell of its face, in AlSb, AlSb at 2.2 Å", "MoO₂ ends, before relaxing and in one cell of its face, in O₂, Mo₂ at 1.1 Å, O₂ at 2.2 Å, O₂ at 2.5 Å (the cut goes through a plane of O₃, and leaves it partly filled, with O₂)"], "other_endings": [], "bonding": "shortest distance across 1.73 Å (O–Al, the film's atom first); contacts within 1.17 times their covalent radii and 0.7 Å of both atoms' shortest: O–Al 4.7 per nm² at 1.73–1.86 Å, O–Sb 0.9 per nm² at 2.05 Å, Mo–Sb 3.7 per nm² at 2.83–3.30 Å", "structure": {"cell_A": [[4.359, 6.165, 0.0], [-13.078, 6.165, 0.0], [0.0, 0.0, 50.4]], "symbols": "Al Sb Al Sb Al Sb Al Sb Al Sb Al Sb Al Sb Al Sb Al Sb Al Sb Al Sb Al Sb Al Sb Al Sb Al Sb Al Sb Al Sb Al Sb Al Sb Al Sb Al Sb Al Sb Al Sb Al Sb Al Sb Al Sb Al Sb Al Sb Al Sb Al Sb Al Sb Al Sb Al Sb Al Sb Al Sb Al Sb Al Sb Al Sb Al Sb Al Sb Al Sb Al Sb Al Sb Al Sb O O Mo Mo O O O O Mo Mo O O O O Mo Mo O O O O Mo Mo O O O O Mo Mo O O O O Mo Mo O O O O Mo Mo O O O O Mo Mo O O O O Mo Mo O O O O Mo Mo O O O O Mo Mo O O O O Mo Mo O O O O Mo Mo O O O O Mo Mo O O O O Mo Mo O O O O Mo Mo O O O O Mo Mo O O O O Mo Mo O O O O Mo Mo O O O O Mo Mo O O", "substrate_atoms": 88, "positions_from_the_learned_potential_A": [[-8.73, 6.65, 8.23], [-6.54, 7.9, 7.42], [-6.54, 9.22, 9.74], [-8.72, 10.77, 9.88], [-8.72, 6.19, 12.04], [-6.54, 7.74, 12.0], [-6.54, 9.25, 14.2], [-8.72, 10.79, 14.2], [-8.72, 6.17, 16.38], [-6.54, 7.71, 16.38], [-6.54, 9.25, 18.56], [-8.72, 10.79, 18.56], [-8.72, 6.17, 20.74], [-6.54, 7.71, 20.74], [-6.54, 9.25, 22.92], [-8.72, 10.79, 22.92], [-8.78, 6.12, 25.08], [-6.62, 7.67, 25.08], [-6.67, 9.14, 27.3], [-8.61, 11.0, 27.37], [-9.13, 6.07, 29.04], [-6.6, 7.12, 29.18], [-4.37, 6.65, 8.23], [-2.18, 7.9, 7.42], [-2.18, 9.22, 9.74], [-8.72, 4.61, 9.88], [-4.36, 6.19, 12.04], [-2.18, 7.74, 12.0], [-2.18, 9.25, 14.2], [-8.72, 4.62, 14.2], [-4.36, 6.17, 16.38], [-2.18, 7.71, 16.38], [-6.54, 3.08, 18.56], [-8.72, 4.62, 18.56], [-4.36, 6.17, 20.74], [-2.18, 7.71, 20.74], [-6.54, 3.08, 22.92], [-8.72, 4.62, 22.92], [-4.42, 6.17, 25.07], [-2.2, 7.65, 25.06], [-2.23, 9.05, 27.31], [-8.81, 4.38, 27.11], [-4.15, 5.73, 29.48], [-2.15, 7.42, 29.39], [-0.01, 0.49, 8.23], [-10.9, 7.9, 7.42], [-10.9, 9.22, 9.74], [0.0, 4.61, 9.88], [-0.0, 0.02, 12.04], [-10.9, 7.74, 12.0], [2.18, 3.08, 14.2], [0.0, 4.62, 14.2], [-0.0, 0.0, 16.38], [-10.9, 7.71, 16.38], [2.18, 3.08, 18.56], [0.0, 4.62, 18.56], [4.36, 6.17, 20.74], [-10.9, 7.71, 20.74], [2.18, 3.08, 22.92], [0.0, 4.62, 22.92], [-13.03, 6.2, 25.09], [-10.86, 7.77, 25.18], [2.29, 3.3, 27.29], [0.05, 4.72, 27.28], [0.13, 0.74, 29.27], [-10.52, 8.35, 29.94], [-0.01, 6.65, 8.23], [-2.18, 1.73, 7.42], [-2.18, 3.06, 9.74], [-4.36, 4.61, 9.88], [-0.0, 6.19, 12.04], [-2.18, 1.57, 12.0], [-2.18, 3.08, 14.2], [-4.36, 4.62, 14.2], [-0.0, 6.17, 16.38], [-2.18, 1.54, 16.38], [-2.18, 3.08, 18.56], [-4.36, 4.62, 18.56], [0.0, 6.17, 20.74], [-2.18, 1.54, 20.74], [-2.18, 3.08, 22.92], [-4.36, 4.62, 22.92], [0.04, 6.2, 25.08], [-2.13, 1.56, 25.09], [-2.16, 3.22, 27.18], [-4.49, 4.52, 27.15], [0.23, 6.05, 29.63], [-2.22, 2.03, 29.5], [-4.08, 8.05, 42.98], [-1.3, 8.22, 42.6], [-5.43, 7.75, 41.69], [-2.89, 8.38, 41.52], [-6.1, 3.75, 40.82], [-4.5, 9.16, 40.62], [-5.24, 6.46, 40.32], [-2.61, 7.09, 40.19], [-6.24, 5.05, 39.26], [-3.84, 5.77, 39.12], [-7.48, 3.72, 38.28], [-5.92, 8.96, 38.11], [-1.24, 7.85, 37.9], [-4.04, 7.15, 37.72], [-2.75, 8.56, 36.85], [-4.69, 2.98, 36.68], [-4.49, 9.05, 35.84], [-6.21, 3.73, 35.66], [-2.59, 7.23, 35.41], [-5.39, 6.32, 35.24], [-9.03, 4.27, 34.44], [-1.2, 6.53, 34.23], [-5.89, 9.08, 33.43], [-3.25, 9.74, 33.24], [-4.0, 7.04, 32.96], [-1.31, 7.89, 32.74], [-5.53, 7.9, 32.05], [-3.14, 8.43, 31.78], [-6.12, 3.62, 31.02], [-4.71, 9.0, 30.76], [2.46, 4.97, 42.98], [-7.84, 11.31, 42.6], [1.11, 4.66, 41.69], [3.65, 5.3, 41.52], [0.44, 0.67, 40.82], [2.04, 6.08, 40.62], [1.3, 3.38, 40.32], [-9.15, 10.17, 40.19], [0.3, 1.97, 39.26], [-10.38, 8.85, 39.12], [-0.94, 0.63, 38.28], [0.62, 5.88, 38.11], [-7.78, 10.94, 37.9], [2.5, 4.07, 37.72], [3.79, 5.48, 36.85], [-11.23, 6.06, 36.68], [2.06, 5.94, 35.8], [0.32, 0.59, 35.62], [-9.15, 10.24, 35.46], [1.1, 3.15, 35.27], [1.84, 7.33, 34.37], [-7.76, 9.58, 34.27], [0.61, 5.96, 33.36], [3.22, 6.59, 33.12], [2.43, 3.92, 33.14], [-7.92, 10.88, 32.8], [0.9, 4.62, 32.08], [3.31, 5.15, 31.91], [-8.34, 12.14, 30.73], [1.77, 5.54, 30.6], [-2.99, 3.43, 42.98], [-0.21, 3.6, 42.6], [-4.34, 3.12, 41.69], [-1.8, 3.76, 41.52], [-0.65, 5.29, 40.82], [-3.41, 4.53, 40.62], [0.21, 8.01, 40.32], [-1.52, 2.47, 40.19], [-0.79, 6.59, 39.26], [1.61, 7.31, 39.12], [-2.03, 5.26, 38.28], [-4.83, 4.34, 38.11], [-0.15, 3.23, 37.9], [-2.95, 2.53, 37.72], [-1.66, 3.94, 36.85], [0.76, 4.52, 36.68], [-3.39, 4.42, 35.84], [-0.75, 5.26, 35.64], [-1.52, 2.58, 35.4], [0.06, 7.85, 35.25], [-3.56, 5.79, 34.41], [-0.13, 1.85, 34.22], [-4.82, 4.47, 33.44], [-2.16, 5.1, 33.18], [-2.98, 2.43, 32.92], [-0.34, 3.14, 32.67], [-4.57, 3.29, 32.02], [-2.13, 3.77, 31.74], [-0.63, 4.95, 30.82], [-3.75, 4.7, 30.84], [-9.53, 6.51, 42.98], [-6.75, 6.68, 42.6], [-10.88, 6.2, 41.69], [-8.34, 6.84, 41.52], [-7.19, 8.37, 40.82], [-9.95, 7.62, 40.62], [-6.33, 11.09, 40.32], [-8.06, 5.55, 40.19], [-7.33, 9.67, 39.26], [-4.93, 10.39, 39.12], [-8.57, 8.34, 38.28], [-11.37, 7.42, 38.11], [-6.69, 6.31, 37.9], [-9.49, 5.61, 37.72], [-8.2, 7.02, 36.85], [-5.78, 7.6, 36.68], [-9.95, 7.44, 35.85], [-7.29, 8.32, 35.65], [-8.05, 5.69, 35.44], [-6.51, 10.9, 35.27], [-10.14, 8.79, 34.44], [-6.66, 5.01, 34.25], [-11.39, 7.5, 33.34], [-8.74, 8.17, 33.19], [-9.53, 5.57, 33.04], [-6.85, 6.31, 32.7], [-11.07, 6.19, 31.95], [-8.6, 6.85, 31.76], [-7.19, 8.16, 30.88], [-9.7, 5.47, 30.6]], "relaxed_positions_A": [[-8.73, 6.65, 8.23], [-6.54, 7.9, 7.42], [-6.54, 9.22, 9.74], [-8.72, 10.77, 9.88], [-8.72, 6.19, 12.04], [-6.54, 7.74, 12.0], [-6.54, 9.25, 14.2], [-8.72, 10.79, 14.2], [-8.72, 6.17, 16.38], [-6.54, 7.71, 16.38], [-6.54, 9.25, 18.56], [-8.72, 10.79, 18.56], [-8.72, 6.17, 20.74], [-6.54, 7.71, 20.74], [-6.54, 9.25, 22.92], [-8.72, 10.79, 22.92], [-8.78, 6.14, 25.08], [-6.61, 7.69, 25.08], [-6.67, 9.2, 27.27], [-8.64, 11.03, 27.37], [-9.26, 6.22, 29.08], [-6.67, 7.19, 29.27], [-4.37, 6.65, 8.23], [-2.18, 7.9, 7.42], [-2.18, 9.22, 9.74], [-8.72, 4.61, 9.88], [-4.36, 6.19, 12.04], [-2.18, 7.74, 12.0], [-2.18, 9.25, 14.2], [-8.72, 4.62, 14.2], [-4.36, 6.17, 16.38], [-2.18, 7.71, 16.38], [-6.54, 3.08, 18.56], [-8.72, 4.62, 18.56], [-4.36, 6.17, 20.74], [-2.18, 7.71, 20.74], [-6.54, 3.08, 22.92], [-8.72, 4.62, 22.92], [-4.42, 6.17, 25.09], [-2.22, 7.69, 25.08], [-2.25, 9.1, 27.34], [-8.81, 4.47, 27.18], [-4.14, 5.73, 29.56], [-2.14, 7.35, 29.3], [-0.01, 0.49, 8.23], [-10.9, 7.9, 7.42], [-10.9, 9.22, 9.74], [0.0, 4.61, 9.88], [-0.0, 0.02, 12.04], [-10.9, 7.74, 12.0], [2.18, 3.08, 14.2], [0.0, 4.62, 14.2], [0.0, 0.0, 16.38], [-10.9, 7.71, 16.38], [2.18, 3.08, 18.56], [0.0, 4.62, 18.56], [4.36, 6.17, 20.74], [-10.9, 7.71, 20.74], [2.18, 3.08, 22.92], [0.0, 4.62, 22.92], [-13.04, 6.22, 25.07], [-10.86, 7.79, 25.17], [2.27, 3.31, 27.3], [0.05, 4.75, 27.27], [0.12, 0.73, 29.28], [-10.68, 8.41, 29.84], [-0.01, 6.65, 8.23], [-2.18, 1.73, 7.42], [-2.18, 3.06, 9.74], [-4.36, 4.61, 9.88], [-0.0, 6.19, 12.04], [-2.18, 1.57, 12.0], [-2.18, 3.08, 14.2], [-4.36, 4.62, 14.2], [0.0, 6.17, 16.38], [-2.18, 1.54, 16.38], [-2.18, 3.08, 18.56], [-4.36, 4.62, 18.56], [0.0, 6.17, 20.74], [-2.18, 1.54, 20.74], [-2.18, 3.08, 22.92], [-4.36, 4.62, 22.92], [0.03, 6.22, 25.08], [-2.15, 1.59, 25.1], [-2.18, 3.26, 27.19], [-4.52, 4.57, 27.21], [0.21, 6.01, 29.65], [-2.23, 1.97, 29.45], [-4.03, 7.96, 42.96], [-1.26, 8.13, 42.57], [-5.39, 7.65, 41.66], [-2.85, 8.28, 41.49], [-6.06, 3.65, 40.8], [-4.46, 9.06, 40.59], [-5.2, 6.37, 40.3], [-2.57, 6.99, 40.16], [-6.19, 4.95, 39.24], [-3.79, 5.67, 39.09], [-7.43, 3.62, 38.25], [-5.87, 8.86, 38.08], [-1.19, 7.76, 37.87], [-4.0, 7.05, 37.7], [-2.71, 8.47, 36.82], [-4.64, 2.88, 36.65], [-4.44, 8.94, 35.79], [-6.18, 3.63, 35.64], [-2.54, 7.12, 35.4], [-5.36, 6.21, 35.22], [-9.0, 4.16, 34.39], [-1.16, 6.43, 34.2], [-5.86, 8.96, 33.41], [-3.21, 9.64, 33.21], [-3.97, 6.96, 32.97], [-1.33, 7.78, 32.72], [-5.46, 7.8, 31.95], [-3.11, 8.33, 31.77], [-6.08, 3.53, 31.0], [-4.68, 9.03, 30.77], [2.51, 4.87, 42.96], [-7.8, 11.21, 42.57], [1.15, 4.56, 41.66], [3.69, 5.2, 41.49], [0.48, 0.57, 40.8], [2.08, 5.98, 40.59], [1.34, 3.28, 40.3], [-9.1, 10.08, 40.16], [0.35, 1.87, 39.24], [-10.33, 8.75, 39.09], [-0.89, 0.54, 38.25], [0.67, 5.78, 38.08], [-7.73, 10.84, 37.87], [2.54, 3.97, 37.7], [3.83, 5.38, 36.82], [-11.18, 5.96, 36.65], [2.1, 5.84, 35.76], [0.36, 0.5, 35.61], [-9.11, 10.14, 35.44], [1.15, 3.06, 35.25], [1.89, 7.22, 34.34], [-7.71, 9.46, 34.24], [0.64, 5.86, 33.33], [3.27, 6.48, 33.1], [2.44, 3.83, 33.12], [-7.91, 10.78, 32.77], [0.92, 4.54, 32.04], [3.29, 5.03, 31.85], [-8.34, 12.1, 30.73], [1.74, 5.53, 30.59], [-2.94, 3.33, 42.96], [-0.17, 3.5, 42.57], [-4.3, 3.02, 41.66], [-1.76, 3.66, 41.49], [-0.61, 5.19, 40.8], [-3.37, 4.44, 40.59], [0.25, 7.91, 40.3], [-1.48, 2.37, 40.16], [-0.74, 6.49, 39.24], [1.66, 7.21, 39.09], [-1.98, 5.16, 38.25], [-4.78, 4.24, 38.08], [-0.1, 3.13, 37.87], [-2.91, 2.43, 37.7], [-1.62, 3.84, 36.82], [0.81, 4.42, 36.65], [-3.34, 4.32, 35.79], [-0.72, 5.16, 35.63], [-1.49, 2.47, 35.36], [0.11, 7.74, 35.22], [-3.52, 5.72, 34.38], [-0.09, 1.75, 34.18], [-4.8, 4.38, 33.43], [-2.1, 5.0, 33.18], [-2.95, 2.31, 32.89], [-0.32, 3.03, 32.65], [-4.54, 3.2, 32.0], [-2.13, 3.66, 31.72], [-0.63, 4.89, 30.82], [-3.71, 4.67, 30.87], [-9.48, 6.41, 42.96], [-6.71, 6.59, 42.57], [-10.84, 6.11, 41.66], [-8.3, 6.74, 41.49], [-7.15, 8.28, 40.8], [-9.91, 7.52, 40.59], [-6.29, 10.99, 40.3], [-8.01, 5.45, 40.16], [-7.28, 9.58, 39.24], [-4.88, 10.29, 39.09], [-8.52, 8.24, 38.25], [-11.32, 7.32, 38.08], [-6.64, 6.21, 37.87], [-9.45, 5.51, 37.7], [-8.16, 6.92, 36.82], [-5.73, 7.5, 36.65], [-9.89, 7.35, 35.8], [-7.26, 8.21, 35.63], [-8.02, 5.58, 35.41], [-6.47, 10.8, 35.24], [-10.1, 8.72, 34.42], [-6.63, 4.9, 34.22], [-11.37, 7.41, 33.31], [-8.71, 8.08, 33.16], [-9.5, 5.46, 33.0], [-6.87, 6.2, 32.67], [-11.11, 6.07, 31.97], [-8.53, 6.78, 31.74], [-7.26, 8.21, 30.94], [-9.69, 5.52, 30.65]], "largest_force_eV_per_A": 0.075}, "notes_on_the_results": {"warnings": ["The joined cell has rearranged, moving an atom of O in MoO₂ by 1.9 Å, and another search could end elsewhere."]}, "run_times": ["structure search with the learned potential PET-MAD and D3 (208 atoms): 430 s on 16 vCPUs (Intel Xeon).", "r²SCAN+rVV10 potentials and edges of a bulk crystal in our DFT code (2 atoms): 8 s on 16 vCPUs (AMD EPYC).", "HSE06 band edges of a bulk crystal in our DFT code (2 atoms): 15 s on 16 vCPUs (AMD EPYC).", "r²SCAN+rVV10 relaxation of a slab in our DFT code, 3 runs (88 to 208 atoms): 32 to 1,089 s each on 16 vCPUs (AMD EPYC, Intel Xeon).", "r²SCAN+rVV10 single point of a slab in our DFT code, 3 runs (88 to 208 atoms): 70 to 449 s each on 16 vCPUs (AMD EPYC, Intel Xeon)."]}